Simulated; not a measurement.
{"property": "nucleation of a metal on a surface: a small cluster, flat against heaped", "metal": "Ir", "atoms": 4, "substrate": "hydroxylated α-Al₂O₃(0001), with 15.3 bridging OH per nm²", "series": ["Ir clusters on hydroxylated α-Al₂O₃(0001), with 15.3 bridging OH per nm², by the number of atoms", "Clusters of 4 atoms on hydroxylated α-Al₂O₃(0001), with 15.3 bridging OH per nm², by the metal", "Clusters of 4 Ir atoms, by the substrate"], "slab": "The slab was cut from the bulk crystal, with 4 Al–O₃–Al layers, of which the lowest is held. Each outer Al was replaced by three H. Its back is bare and relaxed. Its cell has 154 atoms.", "method": "Plane-wave PAW DFT, with a dipole correction, a 2×2 k-mesh and 0.03 eV of Gaussian smearing, from which the energies are extrapolated to none. r²SCAN+rVV10 (cutoff 570 eV) chose the structures. PBEsol (510 eV) and rev-vdW-DF2 (510 eV) relaxed those again wherever they give a value, with no wider search. All are on r²SCAN+rVV10's lattice. HSE06+D3(BJ) (510 eV) gives single points on r²SCAN+rVV10's structures. In the DFT code each final energy had a search for lower electronic states with collinear spins, which doesn't try every magnetic order. There is no spin–orbit, zero-point or thermal term, and no vibrations were calculated. The free atom is in each method's lowest state, which needn't be the real atom's.", "search": "The learned potentials PET-MAD-S v1.6.0 and PET-OMat-S v1.0.0 (with D3) and a third one relaxed 490 random, grown and altered starts, and any that split or came within 4.3 Å of its periodic image was dropped. r²SCAN+rVV10 at 450 eV on a 1×1 k-mesh shifted off Γ began to relax 21 of their low structures, and went on with 6, of which 2 had the full settings. A potential also chose some of the relaxations' steps, but every structure here ends on DFT's own forces (at most 0.06 eV/Å, or 0.08 in the other relaxed methods).", "definitions": "A cluster is heaped if an atom sits on top of others, or stands over 1.2 Å above one and clearly further from the slab, so an upright one counts. Any other is called flat, and can be tilted, puckered or even three-dimensional. Either may be a saddle. One under which a bond of the slab has parted counts apart, as reacted. Reactions, alloying and defects weren't searched for. But for their difference, the energies are of the lower of flat and heaped, and a positive binding is a gain.", "known_errors": "This method missed our own marks against measurements. In r²SCAN+rVV10, dimers' binding on metals had a median error of 47% (0.09 eV; always guessing the measured median gives 34%), too strong in 6 of 14, with the right sign in 10 of 11 changes over 0.1 eV. Lone atoms' binding, nearly all on metals, had a median error of 26% (0.53 eV; always guessing the measured median gives 15%), too strong in 21 of 26, with the right sign in 48 of 62 changes over 0.1 eV. Whether the flat cluster of six is the lower gave the observed wetting in 50 of 59 pairs, and wrongly said 'wets' in 9 and 'does not wet' in 0, while guessing that metals alone are wetted gets 50. No nitride, silica or passivated face was among these. A search of twice the effort from another seed, on 25 random pairs of this sort, ended over 0.1 eV lower for 8 of 129 structures and as much higher for 1 (by at most 1.2 eV, or 11% of that one's binding against free atoms). It found 6 forms that the first hadn't, and missed 3. With a denser mesh (and a metal one layer thicker) or a wider sheet, the binding per atom of 12 clusters of four against free atoms moved by at most 0.09 eV (2%). Heaped less flat moved by at most 0.11 eV (10% of its mean size), but for one case whose new search missed the lowest heap, by 2.0 eV.", "doubts": ["Some of these results are doubtful; see the notes after them."], "note": "Its flat form's atoms differ in height by 1.1 Å, so that form isn't a level layer.", "energies_eV": {"heaped less flat, for the whole cluster (positive if flat is lower)": {"r²SCAN+rVV10": -0.67, "PBEsol": -0.72, "rev-vdW-DF2": -0.74, "HSE06+D3(BJ)": -0.68}, "binding per atom, against lone adatoms": {"r²SCAN+rVV10": 2.65, "PBEsol": 3.0, "rev-vdW-DF2": 2.75, "HSE06+D3(BJ)": 2.24}, "binding of the last atom, against a lone adatom": {"r²SCAN+rVV10": 3.96, "PBEsol": 4.67, "rev-vdW-DF2": 4.29}, "energy per atom over the bulk metal": {"r²SCAN+rVV10": 3.52, "PBEsol": 3.64, "rev-vdW-DF2": 3.38}, "binding per atom, against free atoms": {"r²SCAN+rVV10": 4.06, "PBEsol": 4.74, "rev-vdW-DF2": 4.32, "HSE06+D3(BJ)": 3.6}, "binding against two clusters, of 2 and 2 atoms": {"r²SCAN+rVV10": 4.06, "PBEsol": 4.7, "rev-vdW-DF2": 4.15, "HSE06+D3(BJ)": 3.42}}, "agreement_on_the_sign": {"heaped less flat, for the whole cluster (positive if flat is lower)": "all 4 methods agree", "binding per atom, against lone adatoms": "all 4 methods agree"}, "structures_in_r²SCAN+rVV10": {"surface_cell_ang": [[12.58, 0.0], [-6.29, 10.89]], "flat": {"shape": "three-dimensional", "raised_atoms": 0, "distances_between_neighbours_ang": [2.36, 2.37, 2.37, 2.37, 2.52], "each_atom's_nearest_in_the_slab_ang": ["H 2.37", "O 2.15, H 2.33", "O 2.11, H 2.36", "H 2.43"], "heights_over_the_clean_slab's_highest_atom_but_H_ang": [3.15, 2.1, 2.1, 3.24], "largest_move_of_a_slab_atom_but_H_ang": 0.17, "bader_charge_e": -0.12, "atoms'_Hirshfeld_moments_muB": [1.1, 0.8, 0.8, 1.2], "moment_of_the_cell_muB": 4.0, "highest_filled_and_lowest_empty_level_on_the_mesh_from_the_vacuum_eV": [-4.65, -3.88], "binding_within_the_cluster_lifted_off_and_frozen_eV": 12.38, "binding_of_that_frozen_cluster_to_the_slab_eV": 3.17, "distance_to_its_periodic_image_ang": 9.5, "atoms_from_its_middle_ang": ["Ir -0.83 0.96 0.51", "Ir -1.26 -1.11 -0.55", "Ir 1.29 1.08 -0.55", "Ir 0.81 -0.94 0.59"], "nearest_slab_atoms_ang": ["O 1.85 1.60 -2.52", "O -1.73 -1.46 -2.61", "H -0.99 -0.84 -2.84", "H -0.68 1.27 -1.84", "H 1.13 -1.17 -1.81", "H 2.62 2.23 -2.56", "H -3.12 0.39 -1.78", "H 0.24 3.38 -1.79", "H 0.32 -3.22 -1.79", "O -0.78 1.19 -2.81", "O 1.02 -1.03 -2.78", "H 3.86 -0.28 -1.79", "H -4.26 -1.59 -1.79", "Al 2.18 0.07 -3.58"]}, "heaped": {"shape": "planar", "raised_atoms": 2, "distances_between_neighbours_ang": [2.31, 2.31, 2.35, 2.38, 3.3, 3.32], "each_atom's_nearest_in_the_slab_ang": ["O 2.18, H 2.51", "H 4.33", "O 2.17", "H 4.29"], "heights_over_the_clean_slab's_highest_atom_but_H_ang": [2.14, 4.45, 2.15, 4.46], "largest_move_of_a_slab_atom_but_H_ang": 0.1, "bader_charge_e": -0.16, "atoms'_Hirshfeld_moments_muB": [1.4, 1.6, 1.3, 1.5], "moment_of_the_cell_muB": 6.0, "highest_filled_and_lowest_empty_level_on_the_mesh_from_the_vacuum_eV": [-4.15, -3.62], "binding_within_the_cluster_lifted_off_and_frozen_eV": 13.48, "binding_of_that_frozen_cluster_to_the_slab_eV": 2.74, "distance_to_its_periodic_image_ang": 10.2, "atoms_from_its_middle_ang": ["Ir -1.18 -0.08 -1.16", "Ir -1.17 -0.19 1.15", "Ir 1.19 0.18 -1.15", "Ir 1.16 0.09 1.16"], "nearest_slab_atoms_ang": ["O 1.39 0.34 -3.31", "O -1.23 -0.16 -3.34", "H -1.06 -1.13 -3.44", "H 2.15 0.96 -3.40", "H -0.16 2.02 -2.44", "H -3.63 -0.87 -2.41", "H 0.73 -2.39 -2.42", "H 3.35 -1.48 -2.43", "H -2.36 -2.74 -2.39", "O -0.34 2.28 -3.36", "O 0.56 -2.29 -3.36"]}}, "states_in_HSE06+D3(BJ)": {"flat": {"moment_of_the_cell_muB": 4.0, "highest_filled_and_lowest_empty_level_on_the_mesh_from_the_vacuum_eV": [-4.76, -3.3]}, "heaped": {"moment_of_the_cell_muB": 6.0, "highest_filled_and_lowest_empty_level_on_the_mesh_from_the_vacuum_eV": [-4.57, -3.04]}, "clean slab": {"band_edges_from_the_vacuum_on_a_3x3_mesh_through_Gamma_eV": [-6.32, -0.63]}, "D3's_part_of_heaped_less_flat_which_can_jump_with_coordination_eV": 0.26}, "lone_adatom": {"binding_against_the_free_atom_eV": {"r²SCAN+rVV10": 1.4, "PBEsol": 1.75, "rev-vdW-DF2": 1.58, "HSE06+D3(BJ)": 1.36}, "in_r²SCAN+rVV10": {"each_atom's_nearest_in_the_slab_ang": ["O 2.01"], "heights_over_the_clean_slab's_highest_atom_but_H_ang": [2.01], "largest_move_of_a_slab_atom_but_H_ang": 0.11, "bader_charge_e": -0.13, "atoms'_Hirshfeld_moments_muB": [1.0], "moment_of_the_cell_muB": 1.0, "highest_filled_and_lowest_empty_level_on_the_mesh_from_the_vacuum_eV": [-4.52, -3.16]}}, "free_atom's_unpaired_electrons": {"r²SCAN+rVV10": 3.0, "PBEsol": 3.0, "rev-vdW-DF2": 3.0, "HSE06+D3(BJ)": 3.0}, "bulk_metal_cohesive_energy_eV": {"r²SCAN+rVV10": 7.58, "PBEsol": 8.38, "rev-vdW-DF2": 7.71}, "clean_slab_in_r²SCAN+rVV10": {"band_edges_from_the_vacuum_on_a_3x3_mesh_through_Gamma_eV": [-5.57, -0.57]}, "other_runs": "Those of the lone adatom, the clean slab and the other references are in this pair's record of two atoms, and each smaller cluster's in its own.", "notes_on_the_results": {"doubts": ["The lone adatom is only metastable. A separate search found one that stretches or opens a bond of the surface, and is more strongly bound by 1.29 eV in PBEsol (43% of its binding), 1.54 eV in r²SCAN+rVV10 (52% of its binding) and 1.18 eV in rev-vdW-DF2 (43% of its binding)."]}, "run_times": ["relaxations with a learned potential, and not DFT, 5 runs (158 atoms): 1 to 25 s each on one shared H100.", "search for a cluster's structures on the learned potential PET-MAD-S v1.6.0 (158 atoms): 1,043 s on 8 vCPUs (AMD EPYC).", "search for a cluster's structures on the learned potential PET-OMat-S v1.0.0 (158 atoms): 1,295 s on 8 vCPUs (Intel Xeon).", "r²SCAN+rVV10 points of a first look at a cluster, in the DFT code, 10 runs (158 atoms): 171 to 631 s each on 8 vCPUs (AMD EPYC, Intel Xeon).", "r²SCAN+rVV10 points of a first look at a cluster (first steps chosen on PET-MAD-S v1.6.0, corrected to them), in the DFT code, 3 runs (158 atoms): 169 to 308 s each on 8 vCPUs (AMD EPYC, Intel Xeon).", "r²SCAN+rVV10 points of a first look at a cluster (first steps chosen on PET-OMat-S v1.0.0, corrected to them), in the DFT code, 8 runs (158 atoms): 147 to 660 s each on 8 vCPUs (AMD EPYC, Intel Xeon).", "r²SCAN+rVV10 points that relax a cluster, in the DFT code, 3 runs (158 atoms): 163 to 227 s each on 8 vCPUs (AMD EPYC, Intel Xeon).", "r²SCAN+rVV10 points that relax a cluster (first steps chosen on PET-MAD-S v1.6.0, corrected to them), in the DFT code, 2 runs (158 atoms): 107 to 116 s each on 8 vCPUs (AMD EPYC, Intel Xeon).", "r²SCAN+rVV10 points that relax a cluster (first steps chosen on PET-OMat-S v1.0.0, corrected to them), in the DFT code (158 atoms): 168 s on 8 vCPUs (AMD EPYC).", "r²SCAN+rVV10 points that relax a cluster, with the search for lower states, in the DFT code, 2 runs (158 atoms): 2,985 to 4,802 s each on 16 vCPUs (Intel Xeon).", "PBEsol points that relax a cluster, with the search for lower states, in the DFT code, 3 runs (158 atoms): 326 to 626 s each on 16 vCPUs (AMD EPYC, Intel Xeon).", "rev-vdW-DF2 points that relax a cluster, with the search for lower states, in the DFT code, 2 runs (158 atoms): 386 to 1,255 s each on 16 vCPUs (AMD EPYC, Intel Xeon).", "HSE06+D3(BJ) single point of a cluster on its slab, with the search for lower states, in the DFT code, 2 runs (158 atoms): 181 to 191 s each on one H200.", "r²SCAN+rVV10 single points of a cluster lifted off its slab, with the search for lower states, in the DFT code, 2 runs (4 atoms): 219 to 239 s each on 8 vCPUs (AMD EPYC)."]}